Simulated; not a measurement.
{"series": "Adsorption of CH4 on monoclinic HfO₂(001)", "what_changes": "how the surface is ended", "about": "These values are gathered from the members' own records, and the series may have further members that aren't given here. A pair of members is compared in the methods that have both. The methods disagree on it if two put it in opposite orders, each by more than any stated margin, and it's otherwise too close to tell if one is within that margin. Signs are counted likewise. A percentage is null where the mean size is within the margin. Agreement between methods doesn't show that they're right.", "quantities": [{"quantity": "adsorption energy, in eV", "methods_and_checks": ["Plane-wave PAW DFT, with one adsorbate in a periodic slab's cell. A learned potential proposed the poses, r²SCAN+rVV10 relaxed the best, and the other functionals took its lowest structure, which they relaxed again on metals and left as it was elsewhere, so another form may be lower in them. Each value is for the lowest structure found in which the adsorbate stays whole, counted from the clean slab and the free adsorbate, and is negative for binding. A member that reacted in every start, or in effect in its lowest structure, is missing. Reactions weren't searched for and no barrier was calculated, so a member with no remark on a lower product may be only metastable too. Members can also differ in their cell, as each one's coverage shows, and unlike surfaces in their slab's thickness and in how fully they're ended."], "members": [{"member": "bare monoclinic HfO₂(001)", "note": "0.9 per nm²; H partly bonded to the surface's Hf at 2.57 Å; counted from a metastable form of the clean slab", "r²SCAN+rVV10": -0.29, "rev-vdW-DF2": -0.17, "RPBE-D3": -0.15, "HSE06-D3": -0.28, "ωB97M-V": -0.28}, {"member": "fluorinated monoclinic HfO₂(001), with 7.6 bridging F per nm²", "note": "0.9 per nm²; C partly bonded to the surface's Hf at 3.07 Å; counted from a metastable form of the clean slab; its class is unchecked against measurements", "r²SCAN+rVV10": -0.29, "rev-vdW-DF2": -0.19, "RPBE-D3": -0.19, "HSE06-D3": -0.27, "ωB97M-V": -0.3}, {"member": "aminated monoclinic HfO₂(001), with 3.8 bridging NH₂ and 3.8 bridging OH per nm²", "note": "0.9 per nm²; no bond to the surface; counted from a metastable form of the clean slab; its class is unchecked against measurements", "r²SCAN+rVV10": -0.23, "rev-vdW-DF2": -0.17, "RPBE-D3": -0.24, "HSE06-D3": -0.25, "ωB97M-V": -0.24}, {"member": "hydroxylated monoclinic HfO₂(001), with 7.6 bridging OH per nm²", "note": "0.9 per nm²; no bond to the surface; its class is unchecked against measurements", "r²SCAN+rVV10": -0.24, "rev-vdW-DF2": -0.18, "RPBE-D3": -0.24, "HSE06-D3": -0.26, "ωB97M-V": -0.24}], "agreement": {"margin": 0.05, "all methods": {"on_each_member's_sign": {"agree": 4, "disagree": 0}, "on_each_pair's_order": {"agree": 0, "disagree": 1, "too_close_to_tell": 5}}, "rev-vdW-DF2 against r²SCAN+rVV10": {"on_each_member's_sign": {"agree": 4, "disagree": 0}, "on_each_pair's_order": {"agree": 0, "disagree": 0, "too_close_to_tell": 6}, "mean_difference": 0.085, "mean_absolute_difference_as_percent_of_the_mean_size": 32.4, "mean_absolute_difference_in_changes_between_members_as_percent_of_their_mean_size": null}, "RPBE-D3 against r²SCAN+rVV10": {"on_each_member's_sign": {"agree": 4, "disagree": 0}, "on_each_pair's_order": {"agree": 0, "disagree": 1, "too_close_to_tell": 5}, "mean_difference": 0.0575, "mean_absolute_difference_as_percent_of_the_mean_size": 23.8, "mean_absolute_difference_in_changes_between_members_as_percent_of_their_mean_size": null}, "HSE06-D3 against r²SCAN+rVV10": {"on_each_member's_sign": {"agree": 4, "disagree": 0}, "on_each_pair's_order": {"agree": 0, "disagree": 0, "too_close_to_tell": 6}, "mean_difference": -0.0025, "mean_absolute_difference_as_percent_of_the_mean_size": 6.7, "mean_absolute_difference_in_changes_between_members_as_percent_of_their_mean_size": null}, "ωB97M-V against r²SCAN+rVV10": {"on_each_member's_sign": {"agree": 4, "disagree": 0}, "on_each_pair's_order": {"agree": 1, "disagree": 0, "too_close_to_tell": 5}, "mean_difference": -0.0025, "mean_absolute_difference_as_percent_of_the_mean_size": 2.9, "mean_absolute_difference_in_changes_between_members_as_percent_of_their_mean_size": null}}}]}